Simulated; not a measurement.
{"series": "O replaced by 2 Br, on bare rutile GeO₂(110)", "what_changes": "the coverage", "about": "These values are gathered from the members' own records, and the series may have further members that aren't given here. A pair of members is compared in the methods that have both. The methods disagree on it if two put it in opposite orders, each by more than any stated margin, and it's otherwise too close to tell if one is within that margin. Signs are counted likewise. A percentage is null where the mean size is within the margin. Agreement between methods doesn't show that they're right.", "quantities": [{"quantity": "the mean energy of O(surface) + 2 HBr(g) → 2 Br(surface) + H₂O(g), in eV", "methods_and_checks": ["r²SCAN+rVV10, on the lowest structures that a search on learned potentials and DFT's relaxations found. A mean or a change counts from the starting surface. RPBE, rev-vdW-DF2 and HSE06 are single points on the r²SCAN+rVV10 structures and lattice, and of those only rev-vdW-DF2 has dispersion. The cell keeps the untreated lattice, so a modified layer can be strained. Energies have no zero-point, thermal or spin–orbit terms, and none is a barrier. These values haven't been checked against measurements."], "members": [{"member": "0.9 per nm², or 1/6 for each (1×1) cell of the unreconstructed face", "note": "The added atoms lie on the surface, and break none of its back bonds.", "r²SCAN+rVV10": -1.32, "RPBE": -0.45, "rev-vdW-DF2": -1.16, "HSE06": -0.94}, {"member": "1.9 per nm², or 1/3 for each (1×1) cell of the unreconstructed face", "note": "The added atoms lie on the surface, and break none of its back bonds.", "r²SCAN+rVV10": -1.3, "RPBE": -0.41, "rev-vdW-DF2": -1.15, "HSE06": -0.9}, {"member": "2.8 per nm², or 1/2 for each (1×1) cell of the unreconstructed face", "note": "The added atoms lie on the surface, and break none of its back bonds.", "r²SCAN+rVV10": -1.1, "RPBE": -0.12, "rev-vdW-DF2": -0.94, "HSE06": -0.68}, {"member": "3.7 per nm², or 2/3 for each (1×1) cell of the unreconstructed face", "note": "Back bonds broken in the cell, besides those of the atoms that were exchanged: 5. Added atoms that lie beneath a neighbour: 0. Atoms other than H, N, O, S and halogens that lie over 1.2 Å from the starting places that they best match: 1 Ge (up to 6.5 Å; 1 lifted by over 1.5 Å, and at most 3.0). New bonds among the surface's own atoms: 1 Ge–O. A structure with no broken back bond, and no added atom beneath a neighbour, is within 0.01 eV for each added atom, which is too near to rank. Its own record lists a doubt.", "r²SCAN+rVV10": -0.66, "RPBE": -0.15, "rev-vdW-DF2": -0.64, "HSE06": -0.4}, {"member": "5.6 per nm², or 1 for each (1×1) cell of the unreconstructed face", "note": "Back bonds broken in the cell, besides those of the atoms that were exchanged: 22. Added atoms that lie beneath a neighbour: 2. Atoms other than H, N, O, S and halogens that lie over 1.2 Å from the starting places that they best match: 7 Ge (up to 6.0 Å; 5 lifted by over 1.5 Å, and at most 4.8). New bonds among the surface's own atoms: 7 Ge–O.", "r²SCAN+rVV10": -0.79, "RPBE": -1.05, "rev-vdW-DF2": -0.86, "HSE06": -0.93}], "agreement": {"margin": 0.03, "all methods": {"on_each_member's_sign": {"agree": 5, "disagree": 0}, "on_each_pair's_order": {"agree": 5, "disagree": 3, "too_close_to_tell": 2}}, "RPBE against r²SCAN+rVV10": {"on_each_member's_sign": {"agree": 5, "disagree": 0}, "on_each_pair's_order": {"agree": 5, "disagree": 3, "too_close_to_tell": 2}, "mean_difference": 0.598, "mean_absolute_difference_as_percent_of_the_mean_size": 67.9, "mean_absolute_difference_in_changes_between_members_as_percent_of_their_mean_size": 156.3}, "rev-vdW-DF2 against r²SCAN+rVV10": {"on_each_member's_sign": {"agree": 5, "disagree": 0}, "on_each_pair's_order": {"agree": 9, "disagree": 0, "too_close_to_tell": 1}, "mean_difference": 0.084, "mean_absolute_difference_as_percent_of_the_mean_size": 10.8, "mean_absolute_difference_in_changes_between_members_as_percent_of_their_mean_size": 32.8}, "HSE06 against r²SCAN+rVV10": {"on_each_member's_sign": {"agree": 5, "disagree": 0}, "on_each_pair's_order": {"agree": 6, "disagree": 1, "too_close_to_tell": 3}, "mean_difference": 0.264, "mean_absolute_difference_as_percent_of_the_mean_size": 30.9, "mean_absolute_difference_in_changes_between_members_as_percent_of_their_mean_size": 68.9}}}, {"quantity": "the rise of the vacuum level over the slab's inside, in eV", "methods_and_checks": [{"for": ["0.9 per nm², or 1/6 for each (1×1) cell of the unreconstructed face", "1.9 per nm², or 1/3 for each (1×1) cell of the unreconstructed face", "2.8 per nm², or 1/2 for each (1×1) cell of the unreconstructed face"], "about": "r²SCAN+rVV10, on the lowest structures that a search on learned potentials and DFT's relaxations found. A mean or a change counts from the starting surface. RPBE, rev-vdW-DF2 and HSE06 are single points on the r²SCAN+rVV10 structures and lattice, and of those only rev-vdW-DF2 has dispersion. The cell keeps the untreated lattice, so a modified layer can be strained. Energies have no zero-point, thermal or spin–orbit terms, and none is a barrier. These values haven't been checked against measurements."}, {"for": ["3.7 per nm², or 2/3 for each (1×1) cell of the unreconstructed face", "5.6 per nm², or 1 for each (1×1) cell of the unreconstructed face"], "about": "r²SCAN+rVV10, on the lowest structures that a search on learned potentials and DFT's relaxations found. A mean or a change counts from the starting surface. RPBE, rev-vdW-DF2 and HSE06 are single points on the r²SCAN+rVV10 structures and lattice, and of those only rev-vdW-DF2 has dispersion. The cell keeps the untreated lattice, so a modified layer can be strained. Energies have no zero-point, thermal or spin–orbit terms, and none is a barrier. These values haven't been checked against measurements. A rebuilt layer's shift of levels depends on the structure that its search ended in, which all the methods share. In 76 such layers a second search moved it by a mean 22% (0.24 eV) in r²SCAN+rVV10, and by up to 2 eV, with a change of sign. It moved 78 plain overlayers' shifts by a mean 4%, and seven of those by 0.05 to 0.5 eV."}], "members": [{"member": "0.9 per nm², or 1/6 for each (1×1) cell of the unreconstructed face", "r²SCAN+rVV10": -0.07, "RPBE": -0.05, "rev-vdW-DF2": -0.11, "HSE06": -0.08}, {"member": "1.9 per nm², or 1/3 for each (1×1) cell of the unreconstructed face", "r²SCAN+rVV10": -0.17, "RPBE": -0.14, "rev-vdW-DF2": -0.23, "HSE06": -0.19}, {"member": "2.8 per nm², or 1/2 for each (1×1) cell of the unreconstructed face", "r²SCAN+rVV10": -0.21, "RPBE": -0.17, "rev-vdW-DF2": -0.28, "HSE06": -0.24}, {"member": "3.7 per nm², or 2/3 for each (1×1) cell of the unreconstructed face", "note": "Its own record lists a doubt.", "r²SCAN+rVV10": 0.02, "RPBE": 0.08, "rev-vdW-DF2": -0.07, "HSE06": 0.0}, {"member": "5.6 per nm², or 1 for each (1×1) cell of the unreconstructed face", "r²SCAN+rVV10": -0.9, "RPBE": -0.81, "rev-vdW-DF2": -0.92, "HSE06": -0.91}], "agreement": {"margin": 0.03, "all methods": {"on_each_member's_sign": {"agree": 4, "disagree": 1}, "on_each_pair's_order": {"agree": 9, "disagree": 0, "too_close_to_tell": 1}}, "RPBE against r²SCAN+rVV10": {"on_each_member's_sign": {"agree": 4, "disagree": 0, "too_close_to_tell": 1}, "on_each_pair's_order": {"agree": 9, "disagree": 0, "too_close_to_tell": 1}, "mean_difference": 0.048, "mean_absolute_difference_as_percent_of_the_mean_size": 17.5, "mean_absolute_difference_in_changes_between_members_as_percent_of_their_mean_size": 8.6}, "rev-vdW-DF2 against r²SCAN+rVV10": {"on_each_member's_sign": {"agree": 4, "disagree": 0, "too_close_to_tell": 1}, "on_each_pair's_order": {"agree": 10, "disagree": 0}, "mean_difference": -0.056, "mean_absolute_difference_as_percent_of_the_mean_size": 20.4, "mean_absolute_difference_in_changes_between_members_as_percent_of_their_mean_size": 8.6}, "HSE06 against r²SCAN+rVV10": {"on_each_member's_sign": {"agree": 4, "disagree": 0, "too_close_to_tell": 1}, "on_each_pair's_order": {"agree": 10, "disagree": 0}, "mean_difference": -0.018, "mean_absolute_difference_as_percent_of_the_mean_size": 6.6, "mean_absolute_difference_in_changes_between_members_as_percent_of_their_mean_size": 2.5}}}, {"quantity": "the energy to take off GeBr₄(g), in eV", "methods_and_checks": ["r²SCAN+rVV10. Each value is one local removal from the lowest structure that a search found, with ligands from within 5 Å. What stays behind was only relaxed, so a value is an upper bound, and can jump by several eV between members with the atom that was within reach and how well its hole heals. All the methods share those structures, so their agreement doesn't make such a jump a trend in etching. None has been checked against a measurement. RPBE, rev-vdW-DF2 and HSE06 are single points on the r²SCAN+rVV10 structures and lattice, and of those only rev-vdW-DF2 has dispersion. The cell keeps the untreated lattice, so a modified layer can be strained. Energies have no zero-point, thermal or spin–orbit terms, and none is a barrier."], "members": [{"member": "1.9 per nm², or 1/3 for each (1×1) cell of the unreconstructed face", "note": "Bonds cut: 6 Ge–O and 6 Ge–Br. It had none of its 4 ligands, and took 4 from other atoms.", "r²SCAN+rVV10": 3.09, "RPBE": -0.43, "rev-vdW-DF2": 2.27, "HSE06": 1.45}, {"member": "2.8 per nm², or 1/2 for each (1×1) cell of the unreconstructed face", "note": "Bonds cut: 5 Ge–O and 5 Ge–Br. It had 1 of its 4 ligands, and took 3 from other atoms.", "r²SCAN+rVV10": 2.44, "RPBE": -1.4, "rev-vdW-DF2": 1.6, "HSE06": 0.69}, {"member": "3.7 per nm², or 2/3 for each (1×1) cell of the unreconstructed face", "note": "Bonds cut: 1 Ge–O and 1 Ge–Br. It had 3 of its 4 ligands, and took 1 from other atoms. Its own record lists a doubt.", "r²SCAN+rVV10": 1.07, "RPBE": -1.06, "rev-vdW-DF2": 0.74, "HSE06": -0.06}, {"member": "5.6 per nm², or 1 for each (1×1) cell of the unreconstructed face", "note": "Bonds cut: 3 Ge–Br and 1 Ge–O. It had 3 of its 4 ligands, but by the net change it left 1 of those behind, and took 2 from other atoms.", "r²SCAN+rVV10": 1.14, "RPBE": -0.93, "rev-vdW-DF2": 0.92, "HSE06": -0.13}], "agreement": {"margin": 0.03, "all methods": {"on_each_member's_sign": {"agree": 0, "disagree": 4}, "on_each_pair's_order": {"agree": 3, "disagree": 3}}, "RPBE against r²SCAN+rVV10": {"on_each_member's_sign": {"agree": 0, "disagree": 4}, "on_each_pair's_order": {"agree": 4, "disagree": 2}, "mean_difference": -2.89, "mean_absolute_difference_as_percent_of_the_mean_size": 149.4, "mean_absolute_difference_in_changes_between_members_as_percent_of_their_mean_size": 91.0}, "rev-vdW-DF2 against r²SCAN+rVV10": {"on_each_member's_sign": {"agree": 4, "disagree": 0}, "on_each_pair's_order": {"agree": 6, "disagree": 0}, "mean_difference": -0.552, "mean_absolute_difference_as_percent_of_the_mean_size": 28.6, "mean_absolute_difference_in_changes_between_members_as_percent_of_their_mean_size": 31.9}, "HSE06 against r²SCAN+rVV10": {"on_each_member's_sign": {"agree": 2, "disagree": 2}, "on_each_pair's_order": {"agree": 5, "disagree": 1}, "mean_difference": -1.45, "mean_absolute_difference_as_percent_of_the_mean_size": 74.8, "mean_absolute_difference_in_changes_between_members_as_percent_of_their_mean_size": 30.3}}}]}